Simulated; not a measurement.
{"material": "amorphous Mg₄₉Si₄₃La₈ oxynitride with 8% N", "family": "silicate, aluminate and oxynitride glasses", "design": {"Al": 0, "Mg": 49, "Sr": 0, "La": 8, "Y": 0, "Sc": 0, "Ta": 0, "Ti": 0, "nitrogen": 8}, "nominal_atomic_percent": {"Mg": 20.3, "Si": 17.82, "La": 3.31, "O": 53.88, "N": 4.68}, "method": "One small cell of this glass, which a learned potential quenched from the melt. r²SCAN in the DFT code relaxed the atoms without spin, in a cell whose volume the potential had set, and HSE06 was run on the result. A gap lies between a cell's highest filled and lowest empty levels at Γ, so tail and defect states count. The formation energy is from the elements' crystals and O₂ and N₂ molecules, with no correction. The quench is many orders of magnitude faster than any real melt's, and the glass has no hydrogen or pores, so a deposited film may be denser or lighter. This composition may crystallise, unmix or lose nitrogen when it is really melted.", "check_against_measurements": "None of these values has been checked against measurements.", "atoms_in_the_cell": {"La": 2, "Mg": 17, "N": 4, "O": 44, "Si": 15}, "shows_crystalline_order": false, "formation_energy_ev_per_atom": -2.819, "r2scan_gap_ev": 3.406, "hse06_gap_ev": 4.286, "relaxation": {"converged": true, "steps": 15, "energy_change_ev": -0.171, "largest_force_left_ev_per_angstrom": 0.012}, "structure_from_the_learned_potential": {"cubic_cell_side_angstrom": 10.074, "positions_angstrom": {"La": [[4.034, 2.516, 7.858], [0.208, 9.67, 3.242]], "Mg": [[1.147, 0.548, 8.488], [9.405, 2.868, 3.759], [3.66, 2.987, 1.237], [6.587, 4.004, 1.32], [9.703, 5.325, 6.848], [8.916, 9.32, 6.974], [4.178, 5.786, 0.594], [7.889, 2.616, 6.544], [6.565, 7.942, 8.005], [4.205, 6.099, 6.521], [2.716, 1.99, 4.013], [3.581, 7.962, 3.327], [3.708, 9.834, 5.801], [3.645, 8.838, 8.49], [6.842, 4.954, 4.558], [1.328, 5.33, 4.344], [1.288, 8.029, 0.446]], "N": [[7.546, 0.7, 0.511], [8.466, 3.431, 0.367], [1.873, 1.881, 7.105], [4.877, 9.878, 1.263]], "O": [[5.978, 6.149, 7.405], [9.343, 1.611, 2.284], [2.817, 1.413, 2.025], [2.486, 9.754, 9.839], [9.458, 6.956, 3.199], [1.015, 6.522, 5.958], [0.061, 4.523, 3.087], [7.119, 2.861, 4.687], [5.163, 8.027, 9.363], [9.235, 1.168, 6.672], [9.315, 8.561, 5.163], [0.85, 8.836, 7.461], [3.02, 4.933, 7.578], [2.846, 6.23, 3.5], [5.13, 2.22, 0.126], [4.819, 8.751, 4.629], [5.876, 5.017, 9.809], [4.941, 5.269, 4.808], [4.269, 0.335, 7.545], [4.523, 4.468, 2.214], [2.737, 3.865, 4.135], [2.386, 6.577, 9.706], [9.728, 3.506, 5.972], [2.884, 4.071, 9.973], [7.111, 8.216, 1.032], [2.01, 8.957, 4.952], [6.102, 2.068, 2.407], [7.106, 7.701, 4.079], [9.474, 5.863, 0.804], [10.064, 1.286, 9.777], [4.687, 7.269, 1.76], [8.225, 5.267, 8.464], [7.589, 5.067, 2.691], [6.449, 3.526, 7.537], [6.879, 8.953, 6.396], [8.203, 8.729, 8.758], [8.382, 5.914, 5.455], [4.605, 1.595, 4.663], [0.795, 1.67, 4.564], [9.661, 8.887, 0.964], [2.317, 8.901, 2.088], [6.887, 0.288, 4.176], [0.534, 4.831, 8.755], [3.201, 7.8, 6.866]], "Si": [[6.106, 1.718, 4.036], [9.108, 5.549, 2.382], [8.59, 7.256, 4.586], [6.389, 8.943, 4.867], [5.965, 1.126, 0.994], [6.562, 4.951, 8.333], [2.181, 5.124, 8.95], [0.504, 2.044, 6.183], [8.217, 9.169, 0.25], [9.21, 4.719, 9.713], [3.848, 4.948, 3.643], [8.935, 1.82, 0.689], [3.137, 0.0, 1.262], [1.65, 8.015, 6.277], [5.501, 8.307, 0.866]]}}, "structure_relaxed_by_dft": {"cubic_cell_side_angstrom": 10.074, "positions_angstrom": {"La": [[4.138, 2.513, 7.882], [0.175, 9.658, 3.231]], "Mg": [[1.168, 0.54, 8.388], [9.342, 2.848, 3.63], [3.601, 3.006, 1.25], [6.545, 3.946, 1.215], [9.718, 5.34, 6.851], [8.89, 9.321, 6.986], [4.304, 5.942, 0.564], [8.008, 2.636, 6.568], [6.515, 7.976, 8.048], [4.173, 6.114, 6.515], [2.745, 1.993, 4.112], [3.528, 8.031, 3.459], [3.583, 9.958, 5.967], [3.736, 8.867, 8.564], [6.816, 4.927, 4.529], [1.289, 5.291, 4.364], [1.318, 8.019, 0.402]], "N": [[7.554, 0.688, 0.456], [8.454, 3.416, 0.298], [2.069, 1.628, 6.783], [4.887, 9.91, 1.258]], "O": [[5.963, 6.195, 7.378], [9.369, 1.581, 2.17], [2.826, 1.406, 2.067], [2.504, 9.757, 9.846], [9.301, 6.995, 3.164], [1.02, 6.503, 5.976], [10.059, 4.561, 3.093], [7.257, 2.836, 4.67], [5.139, 7.904, 9.5], [9.334, 1.155, 6.677], [9.252, 8.551, 5.163], [0.8, 8.8, 7.477], [3.008, 4.94, 7.576], [2.821, 6.271, 3.604], [5.195, 2.308, 0.196], [4.738, 8.875, 4.76], [5.871, 5.016, 9.735], [4.91, 5.212, 4.79], [4.447, 0.335, 7.662], [4.453, 4.543, 2.146], [2.699, 3.865, 4.039], [2.427, 6.424, 9.825], [9.881, 3.509, 6.035], [2.791, 3.791, 9.816], [7.129, 8.24, 1.102], [1.987, 8.908, 4.969], [6.186, 2.076, 2.425], [6.971, 7.674, 4.179], [9.414, 5.873, 0.794], [10.059, 1.31, 9.627], [4.718, 7.32, 1.917], [8.236, 5.332, 8.436], [7.511, 5.032, 2.633], [6.508, 3.575, 7.47], [6.875, 9.001, 6.456], [8.19, 8.679, 8.777], [8.366, 5.886, 5.434], [4.681, 1.714, 4.686], [0.717, 1.674, 4.446], [9.688, 8.892, 0.934], [2.323, 8.903, 2.102], [6.892, 0.268, 4.196], [0.529, 4.831, 8.758], [3.178, 7.833, 6.954]], "Si": [[6.171, 1.729, 4.049], [9.021, 5.564, 2.365], [8.495, 7.26, 4.59], [6.328, 8.977, 4.943], [5.998, 1.143, 1.008], [6.581, 4.993, 8.275], [2.19, 5.027, 8.969], [0.582, 1.996, 6.089], [8.223, 9.148, 0.253], [9.195, 4.73, 9.692], [3.809, 4.976, 3.609], [8.954, 1.81, 0.577], [3.135, 0.01, 1.285], [1.64, 7.991, 6.316], [5.52, 8.325, 0.976]]}}, "run_times": ["a learned potential's quench at 7 K/ps in LAMMPS, 4 melts to a run, 4 runs (398 to 401 atoms): 3,620 to 4,806 s each on 4 vCPUs (AMD EPYC, Intel Xeon).", "a learned potential's quench of 6 small cells in LAMMPS (82 atoms): 307 s on 4 vCPUs (AMD EPYC).", "r²SCAN relaxation, 6 runs (77 to 82 atoms): 19 to 91 s each on 16 vCPUs (AMD EPYC).", "r²SCAN single point, 6 runs (77 to 82 atoms): 5 to 11 s each on 16 vCPUs (AMD EPYC, Intel Xeon).", "HSE06 single point, 6 runs (77 to 82 atoms): 11 to 69 s each on 16 vCPUs (AMD EPYC, Intel Xeon)."]}